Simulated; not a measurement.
{"series": "Wet etching by water, helped by acetic acid, with 3 further water molecules: Si–OSiH₃, with OH or F on the centre", "what_changes": "the number of F groups on the centre", "about": "These values are gathered from the members' own records, and the series may have further members that aren't given here. A pair of members is compared in the methods that have both. The methods disagree on it if two put it in opposite orders, each by more than any stated margin, and it's otherwise too close to tell if one is within that margin. Signs are counted likewise. A percentage is null where the mean size is within the margin. Agreement between methods doesn't show that they're right.", "quantities": [{"quantity": "the free-energy barrier at 25 °C, in kJ/mol, as the largest rise from the separate reactants, their complex or an intermediate", "methods_and_checks": ["Each cluster is a free molecule, whose name gives the bond that breaks after a dash, or as atoms 1 and 2 of its SMILES, and one step's rate isn't a film's etch rate. The functionals' values are def2-TZVPD single points by PySCF 2.15.1, in SMD water unless another continuum is named, on B3LYP-D4's structures, which a learned potential proposed, and with B3LYP-D4's vibrations. Any CCSD(T) is Psi4 1.11's DLPNO, with MP2's correction to the basis limit and ωB97M-V's solvation. The separate reactants are the cluster alone, and the etchant with its waters, each at 1 mol/L but for water, which is pure. Every method's barrier is along the path whose top is the lowest found by ωB97M-V, though it may start from a minimum beside that path, and every method's highest free energy is on that same path, which needn't be the lowest by the other methods. These calculations missed their check against measurements. ωB97M-V's barriers are 13 kJ/mol (17%) off on average for molecules in water, and order 49 of 53 clearly different pairs rightly, but its differences are about as far off as the measured ones are large. Against films' etch rates it's 27 kJ/mol (30%) off for Si, Ge and their compounds, and 44 (54%) too low for metals' oxides. It orders only 24 of 35 clear pairs of films rightly, and wrongly makes nitride faster than silica in dilute HF, and Ge slower than Si in H₂O₂.", "Water's own path also runs in such a bath, so a barrier above water's doesn't mean that this etchant slows the step."], "members": [{"member": "Si(OH)₃–OSiH₃", "note": "Associative.", "ωB97M-V": 84.5, "PBE0-D3(BJ)": 81.9, "r²SCAN-D4": 75.8, "LC-ωPBE-D3(BJ)": 85.7, "ωB97M-V in C-PCM": 90.3}, {"member": "Si(OH)₂F–OSiH₃", "note": "Associative.", "ωB97M-V": 59.2, "PBE0-D3(BJ)": 61.9, "r²SCAN-D4": 54.9, "LC-ωPBE-D3(BJ)": 64.3, "ωB97M-V in C-PCM": 63.0}, {"member": "Si(OH)F₂–OSiH₃", "note": "Associative.", "ωB97M-V": 45.9, "PBE0-D3(BJ)": 46.0, "r²SCAN-D4": 39.4, "LC-ωPBE-D3(BJ)": 46.1, "ωB97M-V in C-PCM": 49.6}, {"member": "SiF₃–OSiH₃", "note": "Associative.", "ωB97M-V": 34.4, "PBE0-D3(BJ)": 38.2, "r²SCAN-D4": 29.7, "LC-ωPBE-D3(BJ)": 35.7, "ωB97M-V in C-PCM": 40.3}], "agreement": {"margin": 4.0, "all methods": {"on_each_member's_sign": {"agree": 4, "disagree": 0}, "on_each_pair's_order": {"agree": 6, "disagree": 0}}, "PBE0-D3(BJ) against ωB97M-V": {"on_each_member's_sign": {"agree": 4, "disagree": 0}, "on_each_pair's_order": {"agree": 6, "disagree": 0}, "mean_difference": 1.0, "mean_absolute_difference_as_percent_of_the_mean_size": 4.1, "mean_absolute_difference_in_changes_between_members_as_percent_of_their_mean_size": 13.3}, "r²SCAN-D4 against ωB97M-V": {"on_each_member's_sign": {"agree": 4, "disagree": 0}, "on_each_pair's_order": {"agree": 6, "disagree": 0}, "mean_difference": -6.05, "mean_absolute_difference_as_percent_of_the_mean_size": 10.8, "mean_absolute_difference_in_changes_between_members_as_percent_of_their_mean_size": 9.2}, "LC-ωPBE-D3(BJ) against ωB97M-V": {"on_each_member's_sign": {"agree": 4, "disagree": 0}, "on_each_pair's_order": {"agree": 6, "disagree": 0}, "mean_difference": 1.95, "mean_absolute_difference_as_percent_of_the_mean_size": 3.5, "mean_absolute_difference_in_changes_between_members_as_percent_of_their_mean_size": 9.0}, "ωB97M-V in C-PCM against ωB97M-V": {"on_each_member's_sign": {"agree": 4, "disagree": 0}, "on_each_pair's_order": {"agree": 6, "disagree": 0}, "mean_difference": 4.8, "mean_absolute_difference_as_percent_of_the_mean_size": 8.6, "mean_absolute_difference_in_changes_between_members_as_percent_of_their_mean_size": 5.3}}}, {"quantity": "the path's highest free energy above the separate reactants at 25 °C, in kJ/mol", "methods_and_checks": ["Each cluster is a free molecule, whose name gives the bond that breaks after a dash, or as atoms 1 and 2 of its SMILES, and one step's rate isn't a film's etch rate. The functionals' values are def2-TZVPD single points by PySCF 2.15.1, in SMD water unless another continuum is named, on B3LYP-D4's structures, which a learned potential proposed, and with B3LYP-D4's vibrations. Any CCSD(T) is Psi4 1.11's DLPNO, with MP2's correction to the basis limit and ωB97M-V's solvation. The separate reactants are the cluster alone, and the etchant with its waters, each at 1 mol/L but for water, which is pure. Every method's barrier is along the path whose top is the lowest found by ωB97M-V, though it may start from a minimum beside that path, and every method's highest free energy is on that same path, which needn't be the lowest by the other methods. These calculations missed their check against measurements. ωB97M-V's barriers are 13 kJ/mol (17%) off on average for molecules in water, and order 49 of 53 clearly different pairs rightly, but its differences are about as far off as the measured ones are large. Against films' etch rates it's 27 kJ/mol (30%) off for Si, Ge and their compounds, and 44 (54%) too low for metals' oxides. It orders only 24 of 35 clear pairs of films rightly, and wrongly makes nitride faster than silica in dilute HF, and Ge slower than Si in H₂O₂.", "Water's own path also runs in such a bath, so a barrier above water's doesn't mean that this etchant slows the step."], "members": [{"member": "Si(OH)₃–OSiH₃", "ωB97M-V": 84.5, "PBE0-D3(BJ)": 81.9, "r²SCAN-D4": 75.8, "LC-ωPBE-D3(BJ)": 85.7, "ωB97M-V in C-PCM": 90.3}, {"member": "Si(OH)₂F–OSiH₃", "ωB97M-V": 59.2, "PBE0-D3(BJ)": 61.9, "r²SCAN-D4": 54.9, "LC-ωPBE-D3(BJ)": 64.3, "ωB97M-V in C-PCM": 63.0}, {"member": "Si(OH)F₂–OSiH₃", "ωB97M-V": 45.9, "PBE0-D3(BJ)": 46.0, "r²SCAN-D4": 39.4, "LC-ωPBE-D3(BJ)": 46.1, "ωB97M-V in C-PCM": 49.6}, {"member": "SiF₃–OSiH₃", "ωB97M-V": 34.4, "PBE0-D3(BJ)": 38.2, "r²SCAN-D4": 29.7, "LC-ωPBE-D3(BJ)": 35.7, "ωB97M-V in C-PCM": 40.3}], "agreement": {"margin": 4.0, "all methods": {"on_each_member's_sign": {"agree": 4, "disagree": 0}, "on_each_pair's_order": {"agree": 6, "disagree": 0}}, "PBE0-D3(BJ) against ωB97M-V": {"on_each_member's_sign": {"agree": 4, "disagree": 0}, "on_each_pair's_order": {"agree": 6, "disagree": 0}, "mean_difference": 1.0, "mean_absolute_difference_as_percent_of_the_mean_size": 4.1, "mean_absolute_difference_in_changes_between_members_as_percent_of_their_mean_size": 13.3}, "r²SCAN-D4 against ωB97M-V": {"on_each_member's_sign": {"agree": 4, "disagree": 0}, "on_each_pair's_order": {"agree": 6, "disagree": 0}, "mean_difference": -6.05, "mean_absolute_difference_as_percent_of_the_mean_size": 10.8, "mean_absolute_difference_in_changes_between_members_as_percent_of_their_mean_size": 9.2}, "LC-ωPBE-D3(BJ) against ωB97M-V": {"on_each_member's_sign": {"agree": 4, "disagree": 0}, "on_each_pair's_order": {"agree": 6, "disagree": 0}, "mean_difference": 1.95, "mean_absolute_difference_as_percent_of_the_mean_size": 3.5, "mean_absolute_difference_in_changes_between_members_as_percent_of_their_mean_size": 9.0}, "ωB97M-V in C-PCM against ωB97M-V": {"on_each_member's_sign": {"agree": 4, "disagree": 0}, "on_each_pair's_order": {"agree": 6, "disagree": 0}, "mean_difference": 4.8, "mean_absolute_difference_as_percent_of_the_mean_size": 8.6, "mean_absolute_difference_in_changes_between_members_as_percent_of_their_mean_size": 5.3}}}]}